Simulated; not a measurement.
{"formula": "Ti6Ge2As", "space_group": "P-62m", "property": "Bader charges", "method": {"name": "r²SCAN, with Bader's analysis of the density", "program": "our DFT code", "known_error": "In our tests on over 100 crystals, our DFT code's and VASP's mean charges of an element differed by 0.01 e in the median, and by about 0.3 e at most, in perchlorates, where our DFT code's match a calculation with all the electrons."}, "notes": ["Sites are numbered by element in the order of the structure's list, and are given only where an element's atoms differ by 0.05 e or more.", "A Bader charge is not an oxidation state: in a salt it's usually smaller, and in an alloy it also counts how the atoms share the space.", "Our own script averages the atoms' charges, and gives any maximum of the density on a bond between two like atoms of a non-metal or metalloid to those atoms.", "Electrons between the atoms, as in an electride, count as an atom's unless the density has a maximum there."], "structure": {"cell": {"a": 6.875, "c": 3.546}, "sites": [["Ti", "3f", 0.2575, 0, 0], ["Ti", "3g", 0.5972, 0, 0.5], ["Ge", "2c", "1/3", "2/3", 0], ["As", "1b", 0, 0, 0.5]], "relaxed_in": "r²SCAN", "starting_structure": "a guess, made by putting other elements into a known structure and scaling its cell"}, "values": {"mean_charges_e": {"Ti": 1.02, "Ge": -1.96, "As": -2.17}, "charges_of_unlike_sites_e": {"Ti1": 0.97, "Ti2": 1.06}, "mean_basin_volumes_Å3": {"Ti": 12.3, "Ge": 24.2, "As": 22.9}}, "ground_state": {"method": "r²SCAN", "program": "our DFT code", "energy_above_hull_meV_per_atom": 0, "magnetic_order": "none"}, "run_times": {"this_property": ["Our DFT code, r²SCAN single point with Bader charges (9 atoms, 686 k-points): 40 s on 4 vCPUs (AMD EPYC)."]}}